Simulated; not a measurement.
{"formula": "LaRh2Pd3", "space_group": "Cmmm", "property": "orbital make-up of the electronic states", "method": {"name": "r²SCAN, with Löwdin's projections of the states", "program": "our DFT code", "known_error": "In our tests on 61 crystals, our DFT code and VASP agreed within 0.05 eV on a centre and 1 point on a share nine times in ten, but another choice of orbitals often changes a share by 10 to 60% of itself, and typically moves a centre by 0.1 eV, or by 0.3 for an early metal's d and 0.7 for a metal's p."}, "notes": ["Our DFT code projects the states on free atoms' orbitals, made orthogonal by Löwdin's method, and our own script averages over energy, so counts and shares are approximate.", "A shell's centre is the mean energy of the middle 80% of its filled states, over all its element's atoms, and its marks are the means around their 10% and 90% points. Its count includes its share of the bonds, so a formally empty shell has one too.", "Energies are from the Fermi level, and states are counted down to −12 eV, or −17 for La 5d. A shell may have gaps between its marks, so its centre is a mean and needn't be a level. Weight in a distant band can pull a mark far out, and the centre too.", "Densities of states are of both spins, and are converged to about 5%, except beside narrow peaks and in dips. Those at the Fermi level are averaged over about 0.1 eV, so beside a steep edge they take in its tail.", "The rest of the states lies in shells that aren't named, such as most elements' outer s, or in no orbital, as between the atoms. Most metals' empty p shells aren't projected on, so their neighbours' counts and shares take in part of that weight.", "The d shell of La is wide enough to take in part of the neighbours' states, so its weight in the filled states and at the Fermi level can be too high.", "The f shell of La is empty in the free atom, so its count is mixed in from other states, and its weight in the filled states and at the Fermi level depends much on the projection."], "values": {"filled_shells": {"La 5d": {"electrons_per_atom": 1.9, "centre_eV": -2.6, "lower_mark_eV": -4.7, "upper_mark_eV": -0.7}, "La 4f": {"electrons_per_atom": 0.2, "centre_eV": -2.0, "lower_mark_eV": -4.2, "upper_mark_eV": -0.4}, "Rh 4d": {"electrons_per_atom": 8.3, "centre_eV": -2.17, "lower_mark_eV": -4.5, "upper_mark_eV": -0.5}, "Pd 4d": {"electrons_per_atom": 9.2, "centre_eV": -3.03, "lower_mark_eV": -4.7, "upper_mark_eV": -1.1}}, "states_at_the_fermi_level_per_eV_per_atom": 0.85, "mean_states_per_eV_per_atom_in_ranges_from_the_fermi_level": {"−1.5 to 0 eV": 1.43, "−0.3 to 0 eV": 0.96, "0 to 0.3 eV": 0.81, "0 to 1.5 eV": 0.55}, "shares_at_the_fermi_level_percent": {"Rh 4d": 53, "Pd 4d": 32, "La 5d": 4, "La 4f": 1, "the rest": 10}, "states_at_the_fermi_level_per_eV_per_atom_of_its_element": {"La 5d": 0.22, "La 4f": 0.048, "Rh 4d": 1.35, "Pd 4d": 0.54}}, "structure": {"cell": {"a": 5.266, "b": 9.317, "c": 4.382}, "sites": [["La", "2a", 0, 0, 0], ["Rh", "4f", 0.25, 0.25, 0.5], ["Pd", "2c", 0.5, 0, 0.5], ["Pd", "4i", 0, 0.3299, 0]], "relaxed_in": "r²SCAN", "starting_structure": "a guess, made by putting other elements into another crystal's structure, and relaxing or resizing it with learned potentials"}, "ground_state": {"method": "r²SCAN", "program": "our DFT code", "energy_above_hull_meV_per_atom": 84, "magnetic_order": "none"}, "notes_on_the_results": {"notes": ["Within 1.5 eV of the Fermi level the density of states, per eV and atom and averaged over about 0.1 eV, is highest (2.04) at −1.45 eV. Within 1.5 eV of the Fermi level it is lowest (0.33) at the upper end of that range."]}, "run_times": {"this_property": ["Our DFT code, r²SCAN single point with density of states (6 atoms, 8×8×8 k-mesh, 2,940-point k-mesh for the density of states): 14 s on 16 vCPUs (AMD EPYC)."]}}